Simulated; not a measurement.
{"property": "how strain changes a point defect's energies", "host": "monoclinic ZrO2", "formula": "ZrO2", "defect": "Cd on a site of Zr", "symbol": "Cd_Zr", "method": "Plane-wave PAW DFT, in a supercell of 144 sites with one k-point away from Γ, Gaussian smearing of 0.01 eV and no symmetry, at 0 K and without vibrations, dispersion or spin–orbit coupling. Each charge starts from its own lowest site, structure and spin, which a search of many sites, rebonded shapes and random moves had found in r²SCAN and HSE06, without strain. HSE06 relaxed the atoms to 0.005 eV/Å without strain, and to 0.01 at each strain of the series. DD-r²SCAN and r²SCAN each moved the atoms again, without strain. Each method has its own lattice and elastic constants, and its cutoff's middle is 510 eV in HSE06, 570 eV in DD-r²SCAN and 570 eV in r²SCAN. DD-r²SCAN is a dielectric-dependent global hybrid on r²SCAN, whose 20.6% of exact exchange is the inverse of r²SCAN's optical permittivity. Each relaxed cell was searched for lower electronic states. A strained one starts from the unstrained structure and magnetic order, so another form may come lower under strain. Dipoles come from the stress less the perfect supercell's, averaged over the defect's own symmetry. Charged formation energies have Kumagai and Oba's correction, with r²SCAN's static permittivity and its slope in the strain. Their dipoles take the band edge's own slope, in place of the program's estimated offset.", "known_error": "Against measurements, and as a share of their mean size, HSE06 missed the volumes of 12 dopants in Si, Ge, GaAs and diamond by 20% on average, the pressure shifts of 16 levels in Si, Ge, GaAs and InP by 19%, and the traceless dipoles of 6 defects in Si and diamond by 26%, with every clear sign right. Most of those levels' shifts are largely the band's own. No other host was checked, and so no oxide or nitride.", "definitions": "Strain and stress are positive in tension. The conventional cell's a lies along x and its b in the plane of x and y, and tensors are listed as xx, yy, zz, yz, xz and xy. The elastic dipole is minus the formation energy's slope in the strain, with the atoms' chemical potentials fixed. The relaxation volume is that energy's slope in the pressure, where 1 Å³ is 6.24 meV/GPa. It's the crystal's change of volume at a fixed number of sites. An atom's listed neighbours are only its nearest, and may leave out bonds that are over about a tenth longer. A charged defect's values depend on where its electrons go, and have the Fermi level tied to the valence band's top unless they name the conduction band. Where a strain splits either edge, dipoles and slopes take its mean, while the series takes the highest valence state and the lowest conduction one. Under biaxial strain the crystal is a film on the named plane with a free face, and under uniaxial stress a bar along the named direction with free sides, both by linear elasticity. The values hold only for the printed form and its copies under the host's symmetry. Any form on an unlike site or along an unlike bond wasn't strained, though it can lie close in energy and have slopes of the other sign.", "notes": ["By the search it can also take the charge +1 and +2, at which it wasn't strained."], "host_crystal": {"space_group": "P2_1/c", "a_b_c_Å": {"HSE06": [5.15, 5.197, 5.323], "DD-r²SCAN": [5.135, 5.199, 5.305], "r²SCAN": [5.153, 5.225, 5.33]}, "β_in_HSE06_degrees": 99.6, "volume_per_atom_Å3": {"HSE06": 11.71, "DD-r²SCAN": 11.65, "r²SCAN": 11.8}, "bulk_modulus_GPa": {"HSE06": 203, "DD-r²SCAN": 185, "r²SCAN": 176}, "elastic_constants_in_HSE06_GPa": {"C11": 344, "C12": 177, "C13": 107, "C15": 45, "C22": 393, "C23": 170, "C25": -6, "C33": 293, "C35": 1, "C44": 87, "C46": -10, "C55": 92, "C66": 130}, "band_gap_eV": {"HSE06": 5.3, "DD-r²SCAN": 6.02, "r²SCAN": 4.15}, "gap_under_pressure_meV_per_GPa": {"HSE06": -3.6, "DD-r²SCAN": 1.9, "r²SCAN": 0.8}, "dipole_to_add_per_unit_charge_for_the_conduction_band_in_HSE06_eV": [0.1, 3.7, -3.5, 0.0, -2.1, 0.0]}, "states": [{"charge": 0, "net_spin_μB": 0, "structure_in_HSE06": {"point_group_within_0.1_Å": "1", "in_words": "One Cd has 6 O at 2.15 to 2.42 Å, and lies on a site of Zr, which in the perfect crystal has 7 neighbours at a mean 2.15 Å. One O lies between the sites, with 1 O at 1.44 Å, 1 Zr at 2.11 Å and 1 Zr at 2.31 Å. A site of O, which in the perfect crystal has 3 neighbours at a mean 2.08 Å, is empty, with 2 Zr at 2.20 to 2.23 Å and 1 Cd at 2.23 Å from its middle. The host's other largest moves are O by 0.51 Å.", "nearest_atoms_Å": ["O -0.17 -0.21 -1.31", "Cd 0.47 0.51 1.61", "O -0.08 -0.75 -2.64", "Zr 1.06 -1.90 -1.05", "O -1.35 1.51 1.08", "O -0.70 -1.21 2.24", "Zr -2.10 0.92 -0.72", "O 1.23 1.99 3.07", "O 2.02 -0.78 0.46", "O 1.66 2.05 0.28", "O 1.71 -0.72 3.30"]}, "Bader_charges_and_volumes_in_HSE06": "Cd +1.37 e and 13.8 Å³; O -0.71 e and 11.7 Å³; the perfect host's O -1.36 e and 12.7 Å³; the perfect host's Zr +2.73 e and 9.8 Å³", "elastic_dipole_eV": {"HSE06": [13.1, 9.5, 5.4, -2.9, 2.5, 0.4], "DD-r²SCAN": [13.3, 9.1, 5.6, -3.1, 2.4, 0.6], "r²SCAN": [12.8, 8.9, 5.1, -3.0, 2.3, 0.7]}, "relaxation_volume_Å3": {"HSE06": 6.8, "DD-r²SCAN": 7.1, "r²SCAN": 7.1}, "slopes_of_the_formation_energy": {"meV_per_%_of_biaxial_strain": {"(0 0 1)": {"HSE06": -164, "DD-r²SCAN": -158, "r²SCAN": -157}}, "meV_per_%_of_strain_under_uniaxial_stress": {"[1 0 0]": {"HSE06": -73, "DD-r²SCAN": -78, "r²SCAN": -74}}}}, {"charge": -2, "net_spin_μB": 0, "structure_in_HSE06": {"point_group_within_0.1_Å": "1", "in_words": "One Cd has 7 O at 2.18 to 2.45 Å, and lies on a site of Zr, which in the perfect crystal has 7 neighbours at a mean 2.15 Å.", "nearest_atoms_Å": ["Cd 0.00 0.00 0.00", "O -1.85 1.09 -0.37", "O -1.20 -1.68 0.75", "O 0.75 1.50 1.50", "O -0.78 -0.76 -2.07", "O 1.23 1.59 -1.28", "O 1.71 -1.24 -1.09", "O 1.24 -1.19 1.74"]}, "Bader_charges_and_volumes_in_HSE06": "Cd +1.39 e and 13.0 Å³", "elastic_dipole_eV": {"HSE06": [15.2, 9.5, 3.9, 0.1, 0.6, 1.0], "DD-r²SCAN": [15.6, 8.8, 5.3, 0.1, 0.5, 1.0], "r²SCAN": [14.8, 8.2, 4.9, 0.1, 0.6, 0.9]}, "relaxation_volume_Å3": {"HSE06": 7.1, "DD-r²SCAN": 8.3, "r²SCAN": 8.2}, "relaxation_volume_with_the_Fermi_level_at_the_conduction_band_Å3": {"HSE06": 8.3, "DD-r²SCAN": 7.7, "r²SCAN": 8.0}, "slopes_of_the_formation_energy": {"meV_per_%_of_biaxial_strain": {"(0 0 1)": {"HSE06": -207, "DD-r²SCAN": -189, "r²SCAN": -178}}, "meV_per_%_of_strain_under_uniaxial_stress": {"[1 0 0]": {"HSE06": -106, "DD-r²SCAN": -113, "r²SCAN": -107}}}}], "levels": [{"transition": "(0/-2)", "above_the_valence_band_eV": {"HSE06": 1.38, "DD-r²SCAN": 1.65, "r²SCAN": 0.55}, "growth_of_its_distance_from_the_valence_band_meV_per_GPa": {"HSE06": 1, "DD-r²SCAN": 4, "r²SCAN": 3}, "growth_of_its_distance_from_the_conduction_band_meV_per_GPa": {"HSE06": -5, "DD-r²SCAN": -2, "r²SCAN": -3}}], "agreement_of_the_methods": "Each of the defect's volumes and slopes has 3 methods. Of the 8 that aren't close to zero, they agree on every sign, and their range is a median 7% of the largest size. They agree on the order of the charges' volumes.", "series_in_HSE06": {"hydrostatic_pressure": {"volume_change_%": [-1.5, 0.0, 1.5], "pressure_GPa": [2.91, 0.0, -3.05], "band_gap_eV": [5.294, 5.296, 5.311], "charge_0": {"change_in_formation_energy_meV": [134, 0, -125], "mean_distance_from_Cd_to_its_5_nearest_O_Å": [2.227, 2.241, 2.256]}, "charge_-2": {"change_in_formation_energy_meV": [149, 0, -129], "mean_distance_from_Cd_to_its_6_nearest_O_Å": [2.277, 2.287, 2.3]}, "(0/-2)_above_the_valence_band_eV": [1.392, 1.385, 1.383]}, "biaxial_strain_on_(0 0 1)": {"strain_%": [-2.0, -1.0, 0.0, 1.0, 2.0], "stress_GPa": [-8.19, -4.09, 0.0, 3.97, 7.74], "volume_change_per_unit_strain": 1.05, "band_gap_eV": [5.553, 5.396, 5.296, 5.226, 5.17], "rise_of_the_valence_top_beyond_its_mean_slope_meV": [-42, -12, 0, -10, -36], "charge_0": {"change_in_formation_energy_meV": [307, 159, 0, -169, -346], "mean_distance_from_Cd_to_its_5_nearest_O_Å": [2.209, 2.224, 2.241, 2.259, 2.277]}, "charge_-2": {"change_in_formation_energy_meV": [455, 223, 0, -195, -368], "mean_distance_from_Cd_to_its_6_nearest_O_Å": [2.257, 2.271, 2.287, 2.303, 2.318]}, "(0/-2)_above_the_valence_band_eV": [1.459, 1.417, 1.385, 1.372, 1.374]}, "uniaxial_stress_along_[1 0 0]": {"strain_%": [-1.0, 0.0, 1.0], "stress_GPa": [-2.3, 0.0, 2.43], "volume_change_per_unit_strain": 0.47, "band_gap_eV": [5.296, 5.296, 5.285], "charge_0": {"change_in_formation_energy_meV": [73, 0, -74], "mean_distance_from_Cd_to_its_5_nearest_O_Å": [2.237, 2.241, 2.246]}, "charge_-2": {"change_in_formation_energy_meV": [105, 0, -108], "mean_distance_from_Cd_to_its_6_nearest_O_Å": [2.285, 2.287, 2.29]}, "(0/-2)_above_the_valence_band_eV": [1.401, 1.385, 1.368]}}, "run_times": ["HSE06 relaxation and search for lower states of the perfect supercell, in the DFT code (144 atoms): 37 s on one H200.", "HSE06 relaxation and search for lower states, in the DFT code, 2 runs (144 atoms): 38 to 49 s each on one H100.", "HSE06 relaxations and searches for lower states under strain of the perfect supercell, in the DFT code, 2 runs (144 atoms): 54 to 107 s each on one H100.", "HSE06 relaxations and searches for lower states under strain of the perfect supercell, in the DFT code (144 atoms): 51 s on one H200.", "HSE06 relaxations and searches for lower states under strain, in the DFT code, 2 runs (144 atoms): 212 to 227 s each on one H100.", "DD-r²SCAN relaxation and search for lower states of the perfect supercell, in the DFT code (144 atoms): 49 s on one H200.", "DD-r²SCAN relaxation and search for lower states, in the DFT code, 2 runs (144 atoms): 45 to 49 s each on one H100.", "r²SCAN relaxation and search for lower states of the perfect supercell, in the DFT code (144 atoms): 147 s on 8 vCPUs (AMD EPYC).", "r²SCAN relaxation and search for lower states, in the DFT code, 2 runs (144 atoms): 255 to 441 s each on 8 vCPUs (AMD EPYC, Intel Xeon)."]}